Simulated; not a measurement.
{"formula": "RbSr2AtO6", "space_group": "R-3", "property": "band gap", "method": {"name": "HSE06, without phonons or spin–orbit coupling, but for the values that name the coupling", "program": "dft", "known_error": "In our tests on 150 semiconductors to which it gave 1 to 4 eV, HSE06 missed the measured gap by 0.3 eV on average, and was up to about 1 eV too narrow in ionic ones."}, "notes": ["The change that spin–orbit coupling makes to the gap is from HSE06 made self-consistent with it.", "In our tests on 16 gaps under 4 eV, HSE06 with the coupling was 0.2 eV narrower than measured on average, and it can be 1 eV narrower in an ionic crystal.", "Coordinates of k are in the reciprocal axes of the conventional cell.", "The remaining notes are on the crystal's structure and ground state.", "Nearly all the compounds of At from which the hull is built are copies of like elements' compounds, so a missing competing phase is likelier than usual.", "Spin–orbit coupling, left out unless a result names it, is strong in At. In our r²SCAN tests it raised four astatides' formation energies by 0.2 eV per At atom, lowered KAtF₄'s by as much, and narrowed the astatides' gaps by up to 0.9 eV."], "structure": {"cell": {"a": 6.41, "c": 14.934}, "sites": [["Rb", "3a", 0, 0, 0], ["Sr", "6c", 0, 0, 0.2751], ["At", "3b", 0, 0, 0.5], ["O", "18f", 0.0041, 0.2519, 0.4201]], "relaxed_in": "r²SCAN", "starting_structure": "a guess, made by putting other elements into another crystal's structure, with its cell estimated from like compounds, by learned potentials and a fit to DFT's volumes"}, "values": {"band_gap_eV": 2.96, "gap_type": "indirect", "valence_top_at": "zone-boundary point k = (0.5, 0, 0.5)", "conduction_bottom_at": "Γ", "least_direct_gap_eV": 3.32, "least_direct_gap_at": "Γ", "band_gap_with_spin_orbit_eV": 3.02, "least_direct_gap_with_spin_orbit_eV": 3.38}, "ground_state": {"method": "r²SCAN", "program": "dft", "energy_above_hull_meV_per_atom": 21, "band_gap_eV": 1.85, "band_gap_with_spin_orbit_eV": 1.89, "magnetic_order": "none"}, "run_times": {"this_property": ["HSE06 single point (10 atoms, 4×4×4 k-mesh): 8 s on 16 vCPUs (Intel Xeon).", "HSE06 single point with band energies (10 atoms, 3×3×3 k-mesh, bands at 1 k-point): 13 s on 16 vCPUs (Intel Xeon).", "HSE06+SOC single point with band energies (10 atoms, 3×3×3 k-mesh, bands at 1 k-point): 77 s on 16 vCPUs (Intel Xeon).", "Together these used 26 vCPU-minutes."]}}